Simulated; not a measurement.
{"formula": "Ta4NiRh", "space_group": "I422", "property": "Bader charges", "method": {"name": "r²SCAN, with Bader's analysis of the density", "program": "our DFT code", "known_error": "In our tests on over 100 crystals, our DFT code's and VASP's mean charges of an element differed by 0.01 e in the median, and by about 0.3 e at most, in perchlorates, where our DFT code's match a calculation with all the electrons."}, "notes": ["A Bader charge is not an oxidation state: in a salt it's usually smaller, and in an alloy it also counts how the atoms share the space.", "Our own script averages the atoms' charges, and gives any maximum of the density on a bond between two like atoms of a non-metal or metalloid to those atoms.", "Electrons between the atoms, as in an electride, count as an atom's unless the density has a maximum there.", "The values leave out spin–orbit coupling."], "values": {"mean_charges_e": {"Ta": 0.7, "Ni": -1.16, "Rh": -1.66}, "mean_basin_volumes_Å3": {"Ta": 16.3, "Ni": 14.2, "Rh": 18.1}}, "structure": {"cell": {"a": 6.243, "c": 4.992}, "sites": [["Ta", "8j", 0.3425, 0.8425, 0.25], ["Ni", "2a", 0, 0, 0], ["Rh", "2b", 0, 0, 0.5]], "relaxed_in": "r²SCAN", "starting_structure": "a guess, made by putting other elements into another crystal's structure, and relaxing or resizing it with learned potentials"}, "ground_state": {"method": "r²SCAN", "program": "our DFT code", "energy_above_hull_meV_per_atom": 42, "magnetic_order": "none"}, "run_times": {"this_property": ["Our DFT code, r²SCAN single point with Bader charges (6 atoms, 10×10×10 k-mesh): 35 s on 4 vCPUs (AMD EPYC)."]}}